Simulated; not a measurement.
{"formula": "FrAcMnSe3", "space_group": "Cmcm", "property": "relaxed structure and formation energy", "method": {"name": "r²SCAN+rVV10", "program": "dft", "known_error": "On compounds with a large volume per atom in our tests, it missed measured formation enthalpies by 0.06 eV per atom and volumes by 1.7% on average."}, "notes": ["DFT took every step of the relaxation. No distortion of lower symmetry was looked for, except any that an order of spins or orbitals brings, so the crystal may be unstable against one.", "The values with spin–orbit coupling rest on a further run, with no atom moved and the spins started along c. All the others leave it out.", "The hull is built from a list of measured and predicted phases of these elements, in the same method. Most of those were relaxed by a learned potential and then loosely by DFT, which in a few left the potential's cell as it was.", "A label such as Se1 counts that element's sites, in the structure's order.", "Our list of phases has no other structure of this formula, so none was compared.", "Nearly all the compounds of Fr from which the hull is built are copies of like elements' compounds, so a missing competing phase is likelier than usual.", "Its gap is called direct or indirect in the zone of the magnetic cell, which is twice as large as the crystal's primitive cell and folds its bands.", "Without a U, the gap in r²SCAN+rVV10 of a compound with moments on an open d shell can be several times too narrow.", "r²SCAN+rVV10 can choose the wrong magnetic order, or give one to a crystal that really has none."], "values": {"formation_energy_eV_per_atom": -1.68, "energy_above_hull_meV_per_atom": 41, "band_gap_eV": 2.19, "gap_is_direct": false, "least_direct_gap_eV": 2.21, "density_g_per_cm3": 5.8, "volume_Å3_per_atom": 35.38, "magnetic_order": "antiferromagnetic", "kind_of_order_is_decided_in_this_method": true, "net_moment_μB_per_formula_unit": 0.0, "formation_energy_with_spin_orbit_eV_per_atom": -1.679, "band_gap_with_spin_orbit_eV": 2.17, "dimensions_of_bonding": 3, "is_polar": false, "nearest_neighbours_Å": {"Mn–Se": 2.5, "Ac–Se": 3.09, "Fr–Se": 3.75}, "neighbours": {"Fr": "8 Se (2 at 3.75, 4 at 3.78 and 2 at 4.26 Å) and 2 Mn at 4.14 Å [1 more Se at 4.90 Å]", "Mn": "4 Se (2 at 2.50 and 2 at 2.65 Å) [MnSe₄ tetrahedron, angles 106 to 117°]", "Ac": "6 Se (2 at 3.09 and 4 at 3.10 Å) [AcSe₆ octahedron, angles 84 to 96°]", "Se1": "2 Mn at 2.65 Å (115° apart), 2 Ac at 3.09 Å and 2 Fr at 3.75 Å", "Se2": "1 Mn at 2.50 Å, 2 Ac at 3.10 Å and 3 Fr (2 at 3.78 and 1 at 4.26 Å)"}, "shortest_distances_of_other_pairs_Å": {"Mn–Ac": 3.8}, "lowest_mixture_of_other_formulas": [{"formula": "Fr2Mn3Se4", "space_group": "Ibam", "share_of_atoms": 0.5, "formation_energy_eV_per_atom": -1.201, "structure_is_by_analogy": true}, {"formula": "Ac2Se3", "space_group": "Pnma", "share_of_atoms": 0.278, "formation_energy_eV_per_atom": -2.384, "structure_is_by_analogy": true}, {"formula": "FrAcSe2", "space_group": "R-3m", "share_of_atoms": 0.222, "formation_energy_eV_per_atom": -2.062, "structure_is_by_analogy": true}], "energy_above_that_mixture_meV_per_atom": 41}, "structure": {"cell": {"a": 4.48, "b": 15.821, "c": 11.979}, "sites": [["Fr", "4c", 0, 0.2614, 0.25], ["Mn", "4c", 0, 0.5413, 0.25], ["Ac", "4a", 0, 0, 0], ["Se", "4c", 0, 0.9516, 0.25], ["Se", "8f", 0, 0.3763, 0.5719]], "relaxed_in": "r²SCAN+rVV10", "before_relaxation": {"source": "a guess, made by putting other elements into another crystal's structure, with its cell estimated from like compounds, by learned potentials and a fit to DFT's volumes", "space_group": "Cmcm", "cell": {"a": 4.508, "b": 16.365, "c": 12.068}, "sites": [["Fr", "4c", 0, 0.2608, 0.25], ["Mn", "4c", 0, 0.5402, 0.25], ["Ac", "4a", 0, 0, 0], ["Se", "4c", 0, 0.9501, 0.25], ["Se", "8f", 0, 0.3783, 0.5717]]}}, "notes_on_the_results": {"notes": ["Through its 4 Se, Mn shares edges with 4 Ac, and corners with 2 Mn (Mn–Se–Mn 115°). Through its 6 Se, Ac shares edges with 4 Mn and 2 Ac, and corners with 2 Ac (Ac–Se–Ac 151°). That count leaves out Fr.", "The formation energy is relative to bcc Fr (a calculated form, as the solid has never been made), antiferromagnetic δ-Mn (lower in r²SCAN+rVV10 than its usual form), fcc Ac and trigonal Se.", "The relaxed crystal is itself among the listed phases, one built by analogy with a form of CsSmMnSe₃.", "Francium and actinium have no stable isotopes, so this crystal is radioactive."]}, "run_times": {"relaxation_and_ground_state": ["r²SCAN+rVV10 single point, 6 runs (12 atoms, spin-polarised): from 43 s (30 k-points, light settings) to 2.2 min (48 k-points, light settings) on 4 vCPUs, summing to 6.7 min.", "r²SCAN+rVV10 single point, 7 runs (24 atoms, spin-polarised, light settings): from 25 s (15 k-points) to 79 s (24 k-points) on 16 vCPUs (Intel Xeon), summing to 6.2 min.", "r²SCAN+rVV10 relaxation, 4 runs (spin-polarised): from 63 s (12 atoms, 96 k-points, 2 steps) to 6.4 min (24 atoms, 12 k-points, 9 steps) on 16 vCPUs, summing to 12 min.", "r²SCAN+rVV10 single point with band energies, 3 runs (24 atoms, spin-polarised): from 2.3 min (8 k-points, bands at 14 k-points) to 3.0 min (48 k-points, bands at 64 k-points) on 16 vCPUs, summing to 8.1 min.", "r²SCAN+rVV10+SOC single point with band energies (24 atoms, 8 k-points, bands at 14 k-points): 24 min on 16 vCPUs (Intel Xeon).", "Together these used 14 vCPU-hours."]}}